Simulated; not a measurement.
{"formula": "Ba3YAl8", "space_group": "R3m", "property": "Bader charges", "method": {"name": "r²SCAN, with Bader's analysis of the density", "program": "our DFT code", "known_error": "In our tests on over 100 crystals, our DFT code's and VASP's mean charges of an element differed by 0.01 e in the median, and by about 0.3 e at most, in perchlorates, where our DFT code's match a calculation with all the electrons."}, "notes": ["Sites are numbered by element in the order of the structure's list, and are given only where an element's atoms differ by 0.05 e or more.", "A Bader charge is not an oxidation state: in a salt it's usually smaller, and in an alloy it also counts how the atoms share the space.", "Our own script averages the atoms' charges, and gives any maximum of the density on a bond between two like atoms of a non-metal or metalloid to those atoms.", "Electrons between the atoms, as in an electride, count as an atom's unless the density has a maximum there."], "structure": {"cell": {"a": 5.895, "c": 28.847}, "sites": [["Ba", "3a", 0, 0, 0], ["Ba", "3a", 0, 0, 0.1233], ["Ba", "3a", 0, 0, 0.4974], ["Y", "3a", 0, 0, 0.6234], ["Al", "3a", 0, 0, 0.3111], ["Al", "3a", 0, 0, 0.8102], ["Al", "9b", 0.166, 0.834, 0.8977], ["Al", "9b", 0.1692, 0.8308, 0.3908]], "relaxed_in": "r²SCAN", "starting_structure": "a guess, made by putting other elements into a structure that a learned potential had relaxed, and scaling its cell"}, "values": {"mean_charges_e": {"Ba": 0.93, "Y": 1.46, "Al": -0.53}, "charges_of_unlike_sites_e": {"Ba1": 0.89, "Ba2": 0.94, "Ba3": 0.97}, "mean_basin_volumes_Å3": {"Ba": 25.7, "Y": 19.0, "Al": 24.1}}, "ground_state": {"method": "r²SCAN", "program": "our DFT code", "energy_above_hull_meV_per_atom": 101, "magnetic_order": "none"}, "run_times": {"this_property": ["Our DFT code, r²SCAN single point with Bader charges (12 atoms, 338 k-points): 35 s on 4 vCPUs (AMD EPYC)."]}}